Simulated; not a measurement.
{"formula": "HfNb4S8", "space_group": "P6_3/mmc", "property": "band gap", "method": {"name": "HSE06, without phonons or spin–orbit coupling, but for the values that name the coupling", "program": "dft", "known_error": "In our tests on 27 semiconductors to which it gave under 1 eV, HSE06 missed the measured gap by 0.2 eV on average."}, "notes": ["The change that spin–orbit coupling makes to the gap is from HSE06 made self-consistent with it."], "structure": {"cell": {"a": 6.699, "c": 12.752}, "sites": [["Hf", "2a", 0, 0, 0], ["Nb", "2b", 0, 0, 0.25], ["Nb", "6h", 0.4941, 0.9882, 0.25], ["S", "4f", "1/3", "2/3", 0.125], ["S", "12k", 0.1681, 0.3362, 0.6264]], "relaxed_in": "r²SCAN", "starting_structure": "a guess, made by putting other elements into another crystal's structure, and relaxing or resizing it with learned potentials"}, "values": {"band_gap_eV": 0.38, "gap_type": "indirect", "valence_top_at": "Γ", "conduction_bottom_at": "M", "least_direct_gap_eV": 0.77, "least_direct_gap_at": "Γ", "band_gap_with_spin_orbit_eV": 0.37, "least_direct_gap_with_spin_orbit_eV": 0.68}, "ground_state": {"method": "r²SCAN", "program": "dft", "energy_above_hull_meV_per_atom": 0, "band_gap_eV": 0.06, "band_gap_with_spin_orbit_eV": 0.05, "magnetic_order": "none"}, "run_times": {"this_property": ["HSE06 single point with band energies, 3 runs (26 atoms): from 17 s (18 k-points, bands at 1 k-point) to 90 s (48 k-points, bands at 5 k-points) on 16 vCPUs, summing to 2.5 min.", "HSE06 single point (26 atoms, 48 k-points): 36 s on 16 vCPUs (AMD EPYC).", "HSE06+SOC single point with band energies (26 atoms, 18 k-points, bands at 1 k-point): 3.0 min on 16 vCPUs (AMD EPYC).", "Together these used 98 vCPU-minutes."]}}